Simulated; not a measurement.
{"property": "local vibrational modes of a defect", "host": "In₀.₅Ga₀.₅As, with In and Ga in alternate (001) planes (the real alloy is mostly random)", "formula": "InGaAs2", "defect": "Be on a site of Ga paired with a vacancy of As", "symbol": "Be_Ga–v_As", "charge": "+2", "space_group_of_the_host": "P-4m2", "series": ["Local modes of Be on a site of Ga paired with another defect, in In₀.₅Ga₀.₅As, with In and Ga in alternate (001) planes (the real alloy is mostly random)", "Local modes of Be_Ga–v_As in In₀.₅Ga₀.₅As, with In and Ga in alternate (001) planes (the real alloy is mostly random), by charge", "Local modes of Be_Ga–v_As(+2) across hosts"], "method": "Every value is calculated by DFT, and not measured, in the plane-wave PAW program VASP 6.6.1, and is in the meta-GGA r²SCAN unless it's under another method's name. The cell has 64 sites, on the lattice of r²SCAN in our DFT code, with a shifted 2×2×2 k-mesh, a cutoff of 500 eV and the PAW files As_GW, Be, Ga_d_GW and In_d. Its charge has a uniform background, and its forces no correction for that. Each run began with a rough one in PBEsol, from neutral atoms, whose mismatch in charge can set off a BRMIX warning there. The form and spin that it starts from were the lowest at this charge in HSE06, in a search of many sites, shapes and spins in our DFT code, on an earlier build, in which this charge is stable for some Fermi levels. That leaves out states whose carrier spreads into the host's bands. Such a search misses a lower form in about 4% of cases. r²SCAN relaxed that start, and moved the light atom (Be#1) by ±0.02 Å along three axes. The other force constants began as the perfect supercell's in r²SCAN, with guessed springs for new bonds. Those that a local mode needs were then calculated, by further moves along it, until at least 95% of it lay along calculated moves. That analysis is by our own code. To compare methods, r²SCAN, the screened hybrid HSE06 and the GGAs PBEsol and RPBE were each set to relax the defect in a cell of 64 sites with one k-point, and to move it there along the highest of those modes, up to three (only the highest of a degenerate set), allowing for a small change in their shape. All keep that one lattice. Each method's own would change its values. There is no dispersion term, spin–orbit coupling, temperature or zero-point expansion of the lattice.", "lab_check": "For modes of heavier atoms, r²SCAN passed a check against 45 measured lines in semiconductors, with none in an oxide. It found no mode for one. Its harmonic values of the rest were 2.0% off on average and 9% at worst, and its changes between defects in one host were 8% off, with the right sign in 269 of the 270 that were over 3%. HSE06 was about 2% off, and PBEsol and RPBE 3 to 4% too low. Over both H and heavier atoms, 45 isotope shifts were 4.6% off. Most of the measured lines were read in abstracts, reviews and tables, and no mode in a gap of the host's bands was among them.", "known_error": "No larger cell was tried in this host. In silicon, a cell of this size with this k-mesh mostly gave wavenumbers up to 3% lower than one of 216 sites, and another structure for H beside Pt or Ag. Harder PAW files at 950 eV changed 115 defects' modes by 0.5% on average and 7% at most. Moving every atom changed three defects' by at most 0.2%. A mode near a band's edge can count as local in one cell and not in another, and one can be missed if it's weakly localised, above all in a gap, or if it lies mostly on a displaced neighbour. Under 1,000 cm⁻¹ HSE06's values, which come from its forces, are now and then rough. ", "definitions": "A local mode here lies outside the perfect crystal's phonon bands (over 1% above their top, or in a gap and 2.5% clear of them), and has at least 30% of its kinetic energy on the light atoms and their neighbours. The defect's other atoms may have modes of their own, which are given apart, and only where they were calculated and lie over 2% above the bands. The point group is that of the atoms within about 3 Å of the defect, to 0.05 Å. Modes that it makes degenerate are given as one, at their mean, since the cell's shape and its k-points can split them, and can lower the point group too. Wavenumbers are harmonic unless they're called anharmonic, and are for each element's commonest isotope. Whether a mode shows in infrared absorption or Raman scattering isn't calculated. A light atom's force constants and own wavenumbers are with every other atom held, along its three principal axes, and aren't lines of a spectrum. Its quartiles are those of the wavenumbers among which its kinetic energy along that axis is shared once all atoms move. Inside the host's bands these are rough, since they rest mostly on the perfect crystal's force constants, and are no sharp lines. A small v is a vacancy.", "notes": ["The perfect host's force constants were partly calculated with the PAW file In_d_GW in place of In_d.", "In the search this charge was stable over less than 0.15 eV of Fermi levels in HSE06 and not stable in r²SCAN, so it may not occur in equilibrium."], "structure_in_r²SCAN": {"shape": "One Be lies 0.61 Å from a 4-fold site of Ga, with 3 As at 2.21 to 2.23 Å. A 4-fold site of As is empty, 3.09 Å from the Be.", "point_group": "Cs", "atoms_Å": {"Be#1": "0.000 0.000 0.000", "As#2": "-0.001 -1.527 1.601", "As#3": "-1.951 0.511 -0.956", "As#4": "1.951 0.512 -0.955"}, "largest_force_left_eV/Å": 0.009}, "electrons_in_r²SCAN": {"net_spin_μB": 0, "least_gap_within_one_spin_at_the_k_point_eV": 1.13, "energies_of_other_net_spins_above_it_unrelaxed_with_64_sites_and_one_k_point_eV": {"2 μB": 1.09}}, "top_of_the_host's_phonon_bands_in_r²SCAN": "267 cm⁻¹, from the force constants of a perfect cell of 216 sites. Those lack the long-range field of the longest longitudinal optical waves, which may lie higher, or in a gap. Without that field a gap among the optical bands can also close, and a mode in it then isn't listed.", "local_modes": [{"r²SCAN_wavenumber_cm⁻¹": 541, "degeneracy": 1, "lies": "102% above the host's phonon bands", "motion": "It mainly stretches As#2–Be#1.", "shares_of_its_kinetic_energy": {"Be#1": 0.93, "As#2": 0.05}, "moves_for_a_longest_of_1": {"Be#1": "0.00 0.63 -0.78", "As#2": "0.00 -0.05 0.06"}, "changes_of_bonds_with_those_moves": {"Be#1–As#2": 1.08, "Be#1–As#4": -0.52, "Be#1–As#3": -0.51}, "direction_of_Be#1's_move": "39° from the c axis", "by_method_with_64_sites_and_one_k_point_cm⁻¹": {"r²SCAN": 540, "HSE06": 546, "PBEsol": 533, "RPBE": 567}, "methods'_range_as_%_of_their_mean": 6.2}, {"r²SCAN_wavenumber_cm⁻¹": 526, "degeneracy": 1, "lies": "97% above the host's phonon bands", "shares_of_its_kinetic_energy": {"Be#1": 0.93, "As#3": 0.03, "As#4": 0.03}, "moves_for_a_longest_of_1": {"Be#1": "1.00 0.00 0.00", "As#3": "-0.06 0.02 -0.02", "As#4": "-0.06 -0.02 0.02"}, "changes_of_bonds_with_those_moves": {"Be#1–As#4": -0.94, "Be#1–As#3": 0.94}, "direction_of_Be#1's_move": "90° from the c axis", "by_method_with_64_sites_and_one_k_point_cm⁻¹": {"r²SCAN": 521, "HSE06": 534, "PBEsol": 524, "RPBE": 552}, "methods'_range_as_%_of_their_mean": 5.8}, {"r²SCAN_wavenumber_cm⁻¹": 304, "degeneracy": 1, "lies": "14% above the host's phonon bands", "shares_of_its_kinetic_energy": {"Be#1": 0.92, "As#2": 0.03}, "moves_for_a_longest_of_1": {"Be#1": "0.00 0.78 0.63", "As#2": "0.00 -0.06 -0.02"}, "changes_of_bonds_with_those_moves": {"Be#1–As#2": 0.11, "Be#1–As#4": 0.11, "Be#1–As#3": 0.11}, "direction_of_Be#1's_move": "51° from the c axis", "by_method_with_64_sites_and_one_k_point_cm⁻¹": {"r²SCAN": 309, "HSE06": 306, "PBEsol": 281, "RPBE": 274}, "methods'_range_as_%_of_their_mean": 12.2}], "light_atoms_in_r²SCAN": [{"atom": "Be#1", "neighbours_Å": {"As#2": 2.212, "As#4": 2.232, "As#3": 2.232}, "principal_axes": [{"axis": "0.00 -0.63 0.78", "force_constant_eV/Å²": 9.06, "own_wavenumber_cm⁻¹": 523, "quartiles_cm⁻¹": [540, 540, 540]}, {"axis": "-1.00 0.00 0.00", "force_constant_eV/Å²": 8.55, "own_wavenumber_cm⁻¹": 508, "quartiles_cm⁻¹": [530, 530, 530]}, {"axis": "0.00 0.78 0.63", "force_constant_eV/Å²": 2.91, "own_wavenumber_cm⁻¹": 296, "quartiles_cm⁻¹": [300, 300, 300]}]}], "bonds_by_method_with_64_sites_and_one_k_point_Å": {"mean from Be#1 to As#2, As#4 and As#3": {"r²SCAN": 2.231, "HSE06": 2.229, "PBEsol": 2.23, "RPBE": 2.21}}, "host_crystal": {"primitive_cell_Å": ["4.1530 0.0000 0.0000", "0.0000 4.1530 0.0000", "0.0000 0.0000 5.9224"], "supercell_matrices": {"64 sites": [[2, -2, 0], [2, 2, 0], [0, 0, 2]]}}, "run_times": ["r²SCAN relaxation, force constants and local modes, in VASP, in the small cell, on a 2×2×2 k-mesh (63 atoms): 4,090 s on 32 vCPUs (AMD EPYC).", "r²SCAN relaxation and displacements, in VASP, in the small cell (63 atoms): 3,791 s on 16 vCPUs (AMD EPYC).", "HSE06 relaxation and displacements, in VASP, in the small cell (63 atoms): 3,292 s on 32 vCPUs (AMD EPYC).", "PBEsol relaxation and displacements, in VASP, in the small cell (63 atoms): 715 s on 16 vCPUs (AMD EPYC).", "RPBE relaxation and displacements, in VASP, in the small cell (63 atoms): 458 s on 16 vCPUs (AMD EPYC).", "r²SCAN single point at another spin, in VASP, in the small cell (63 atoms): 126 s on 32 vCPUs (AMD EPYC)."]}